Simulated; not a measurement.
{"series": "Ordered monolayers: R = phenyl; bare Ti(0001); 3.37 molecules per nm²", "what_changes": "the head", "about": "These values are gathered from the members' own records, and the series may have further members that aren't given here. A pair of members is compared in the methods that have both. The methods disagree on it if two put it in opposite orders, each by more than any stated margin, and it's otherwise too close to tell if one is within that margin. Signs are counted likewise. A percentage is null where the mean size is within the margin. Agreement between methods doesn't show that they're right.", "quantities": [{"quantity": "the energy of the equation, per molecule, in eV", "methods_and_checks": ["Plane-wave PAW DFT in VASP 6.6.1, at 0 K with no vibrations. rev-vdW-DF2 relaxed the structures, and r²SCAN+rVV10, optB88-vdW and BEEF-vdW are single points on those. These calculations missed our marks against measured monolayers, as their changes of work function are off by 69 to 87%, mostly too negative, and their energies are unchecked. A second, harder search of 55 random layers found a packing over 0.1 eV lower for 3 of them, by up to 0.3 eV (16%). It moved their changes of work function, which depend strongly on the packing, by about 0.14 eV (12%) on average, and by up to 1.6 eV."], "members": [{"member": "R–COOH → RCOO* + ½ H₂", "note": "A carboxylate has bent over, and binds through its carbon too, with two single C–O bonds. Its dipole is unlike the upright form's. A ring has leant over, and binds the metal through its own carbons, so its values are unlike an upright layer's, which in BEEF-vdW is often the lower. A run with spin in rev-vdW-DF2, on the relaxations' k-points, kept 4.6 μB a cell, which the values leave out.", "rev-vdW-DF2": -5.51, "r²SCAN+rVV10": -6.1, "optB88-vdW": -5.59, "BEEF-vdW": -4.51}, {"member": "R–NH₂ → RNH₂*", "note": "A ring has leant over, and binds the metal through its own carbons, so its values are unlike an upright layer's, which in BEEF-vdW is often the lower. A run with spin in rev-vdW-DF2, on the relaxations' k-points, kept 2.7 μB a cell, which the values leave out.", "rev-vdW-DF2": -3.16, "r²SCAN+rVV10": -3.71, "optB88-vdW": -2.96, "BEEF-vdW": -1.88}, {"member": "R–SH → RS* + ½ H₂", "note": "A ring has leant over, and binds the metal through its own carbons, so its values are unlike an upright layer's, which in BEEF-vdW is often the lower. Another packing fell 0.63 eV a molecule lower in rev-vdW-DF2, as its S–C bond parted, so this layer may not last. A run with spin in rev-vdW-DF2, on the relaxations' k-points, kept 4.5 μB a cell, which the values leave out.", "rev-vdW-DF2": -4.43, "r²SCAN+rVV10": -4.95, "optB88-vdW": -4.36, "BEEF-vdW": -3.66}], "agreement": {"margin": 0.1, "all methods": {"on_each_member's_sign": {"agree": 3, "disagree": 0}, "on_each_pair's_order": {"agree": 3, "disagree": 0}}, "r²SCAN+rVV10 against rev-vdW-DF2": {"on_each_member's_sign": {"agree": 3, "disagree": 0}, "on_each_pair's_order": {"agree": 3, "disagree": 0}, "mean_difference": -0.553, "mean_absolute_difference_as_percent_of_the_mean_size": 12.7, "mean_absolute_difference_in_changes_between_members_as_percent_of_their_mean_size": 3.0}, "optB88-vdW against rev-vdW-DF2": {"on_each_member's_sign": {"agree": 3, "disagree": 0}, "on_each_pair's_order": {"agree": 3, "disagree": 0}, "mean_difference": 0.0633, "mean_absolute_difference_as_percent_of_the_mean_size": 2.7, "mean_absolute_difference_in_changes_between_members_as_percent_of_their_mean_size": 11.9}, "BEEF-vdW against rev-vdW-DF2": {"on_each_member's_sign": {"agree": 3, "disagree": 0}, "on_each_pair's_order": {"agree": 3, "disagree": 0}, "mean_difference": 1.02, "mean_absolute_difference_as_percent_of_the_mean_size": 23.3, "mean_absolute_difference_in_changes_between_members_as_percent_of_their_mean_size": 21.7}}}, {"quantity": "the change of work function, in eV", "methods_and_checks": ["Plane-wave PAW DFT in VASP 6.6.1, at 0 K with no vibrations. rev-vdW-DF2 relaxed the structures, and r²SCAN+rVV10, optB88-vdW and BEEF-vdW are single points on those. These calculations missed our marks against measured monolayers, as their changes of work function are off by 69 to 87%, mostly too negative, and their energies are unchecked. A second, harder search of 55 random layers found a packing over 0.1 eV lower for 3 of them, by up to 0.3 eV (16%). It moved their changes of work function, which depend strongly on the packing, by about 0.14 eV (12%) on average, and by up to 1.6 eV."], "members": [{"member": "R–COOH → RCOO* + ½ H₂", "note": "A carboxylate has bent over, and binds through its carbon too, with two single C–O bonds. Its dipole is unlike the upright form's. A ring has leant over, and binds the metal through its own carbons, so its values are unlike an upright layer's, which in BEEF-vdW is often the lower. A run with spin in rev-vdW-DF2, on the relaxations' k-points, kept 4.6 μB a cell, which the values leave out.", "rev-vdW-DF2": -1.28, "r²SCAN+rVV10": -1.53, "optB88-vdW": -1.22, "BEEF-vdW": -1.12}, {"member": "R–NH₂ → RNH₂*", "note": "A ring has leant over, and binds the metal through its own carbons, so its values are unlike an upright layer's, which in BEEF-vdW is often the lower. A run with spin in rev-vdW-DF2, on the relaxations' k-points, kept 2.7 μB a cell, which the values leave out.", "rev-vdW-DF2": -1.99, "r²SCAN+rVV10": -2.3, "optB88-vdW": -1.94, "BEEF-vdW": -1.8}, {"member": "R–SH → RS* + ½ H₂", "note": "A ring has leant over, and binds the metal through its own carbons, so its values are unlike an upright layer's, which in BEEF-vdW is often the lower. Another packing fell 0.63 eV a molecule lower in rev-vdW-DF2, as its S–C bond parted, so this layer may not last. A run with spin in rev-vdW-DF2, on the relaxations' k-points, kept 4.5 μB a cell, which the values leave out.", "rev-vdW-DF2": -1.42, "r²SCAN+rVV10": -1.67, "optB88-vdW": -1.36, "BEEF-vdW": -1.25}], "agreement": {"margin": 0.3, "all methods": {"on_each_member's_sign": {"agree": 3, "disagree": 0}, "on_each_pair's_order": {"agree": 2, "disagree": 0, "too_close_to_tell": 1}}, "r²SCAN+rVV10 against rev-vdW-DF2": {"on_each_member's_sign": {"agree": 3, "disagree": 0}, "on_each_pair's_order": {"agree": 2, "disagree": 0, "too_close_to_tell": 1}, "mean_difference": -0.27, "mean_absolute_difference_as_percent_of_the_mean_size": 17.3, "mean_absolute_difference_in_changes_between_members_as_percent_of_their_mean_size": 8.5}, "optB88-vdW against rev-vdW-DF2": {"on_each_member's_sign": {"agree": 3, "disagree": 0}, "on_each_pair's_order": {"agree": 2, "disagree": 0, "too_close_to_tell": 1}, "mean_difference": 0.0567, "mean_absolute_difference_as_percent_of_the_mean_size": 3.6, "mean_absolute_difference_in_changes_between_members_as_percent_of_their_mean_size": 1.4}, "BEEF-vdW against rev-vdW-DF2": {"on_each_member's_sign": {"agree": 3, "disagree": 0}, "on_each_pair's_order": {"agree": 2, "disagree": 0, "too_close_to_tell": 1}, "mean_difference": 0.173, "mean_absolute_difference_as_percent_of_the_mean_size": 11.1, "mean_absolute_difference_in_changes_between_members_as_percent_of_their_mean_size": 4.2}}}]}